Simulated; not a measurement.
{"formula": "LuH2Br", "space_group": "R-3m", "property": "band gap", "method": {"name": "HSE06, without phonons or spin–orbit coupling, but for the values that name the coupling", "program": "dft", "known_error": "In our tests on 150 semiconductors to which it gave 1 to 4 eV, HSE06 missed the measured gap by 0.3 eV on average, and was up to about 1 eV too narrow in ionic ones."}, "notes": ["HSE06's band edges were sought on its k-mesh, at points where the ground state's bands lie at or near their edges, and where its own levels pointed to a narrower gap. So a place that symmetry doesn't fix is usually taken from those bands, and is only rough.", "Coordinates of k are in the reciprocal axes of the conventional cell."], "structure": {"cell": {"a": 3.632, "c": 30.444}, "sites": [["Lu", "6c", 0, 0, 0.1161], ["H", "6c", 0, 0, 0.186], ["H", "6c", 0, 0, 0.4554], ["Br", "6c", 0, 0, 0.2802]], "relaxed_in": "r²SCAN+rVV10", "starting_structure": "a guess, made by putting other elements into another crystal's structure, and relaxing or resizing it with learned potentials"}, "values": {"band_gap_eV": 2.32, "gap_type": "indirect", "valence_top_at": "Γ", "conduction_bottom_at": "near k = (0.1, 0.1, 0)", "least_direct_gap_eV": 2.74, "least_direct_gap_at": "Γ", "band_gap_with_spin_orbit_eV": 2.3}, "ground_state": {"method": "r²SCAN+rVV10", "program": "dft", "energy_above_hull_meV_per_atom": 0, "band_gap_eV": 1.8, "magnetic_order": "none"}, "notes_on_the_results": {"notes": ["The gap with spin–orbit coupling is HSE06's, less the 0.02 eV that the coupling takes from the gap in r²SCAN on this structure."]}, "run_times": {"this_property": ["HSE06 single point with band energies (8 atoms, 100 k-points, bands at 2 k-points): 10 s on 16 vCPUs (AMD EPYC).", "r²SCAN single point, 2 runs (8 atoms): 4 s (100 k-points) and 6 s (432 k-points) on 4 vCPUs (AMD EPYC).", "r²SCAN single point with band energies, 2 runs (8 atoms, 100 k-points): 3 s (bands at 28 k-points) and 5 s (bands at 81 k-points) on 4 vCPUs (AMD EPYC).", "r²SCAN+SOC single point with band energies (8 atoms, 100 k-points, with a search for the band edges over many further k-points): 6 s on 16 vCPUs (AMD EPYC).", "Together these used 5.5 vCPU-minutes.", "Of these, the runs added for a study of the band edges with spin–orbit coupling (methods run: r²SCAN, r²SCAN+SOC) used 2.8 vCPU-minutes.", "A calculation may also rest on runs that weren't added for it."]}}